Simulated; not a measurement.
{"reaction": "Ga(CH3)3 + O → Ga(CH2)(CH3)2 + OH", "what": "Abstraction in the gas: O takes H from C.", "about": "One reaction of two uncharged molecules in the gas. The first is a precursor for atomic layer or chemical vapour deposition, a fragment of one or the product of its earlier exchanges, and the other a co-reactant, etchant, by-product or radical that it may meet. Such reactions run where doses overlap, and are only analogues of those on a surface. The reaction was listed by rule, so the same pair may react faster in another way, and its molecules may never have been made. Each is taken as a monomer, though some, such as BH3 and many of Al's, dimerise. Formulas show which atoms are joined, and no multiple bonds.", "method": {"program": "PySCF 2.15.1, in Gaussian basis sets with density fitting. Elements beyond Kr have scalar-relativistic core potentials, and lighter ones no relativity.", "search": "The learned potential OrbMol-v2 searched each molecule's shapes, conformers and spins. It sought the path from random guesses with the bonds half made, and by drawing the free molecules together, and followed each saddle down on both sides. Isomers of one complex are taken to interconvert freely.", "structures": "The lowest few forms of each molecule and the lowest path's saddles were relaxed in ωB97X-D3(BJ), in def2-TZVP with def2-SVP on C and H. So were that path's intermediates, and the reactants' complex and the deepest one where the potential binds them by over 34 kJ/mol, in one whole spin. That functional also gave the harmonic vibrations (by finite differences), the dipoles, the Mayer bond orders and the Hirshfeld charges, whose free atoms are spherical, spin-restricted Hartree–Fock ones.", "energies": "Single points on those structures in def2-TZVPD, with no counterpoise correction. ωB97M-V is the main method, and each molecule has the spin that is lowest in it. Open shells are unrestricted, and so is a singlet saddle, pair's complex or molecule with a partly filled d shell, where ωB97X-D3(BJ) finds that lower. Those states were tested for stability only in that functional, from which the others start. The d⁰ molecules of Cr, Ru and Os were tested too, unless a doubt says otherwise, but are taken as open shells only where all four functionals prefer that by 8 kJ/mol or more, since exact exchange favours it. Other singlet molecules are restricted and untested. r²SCAN has no exact exchange, and usually puts barriers too low. Spin–orbit coupling is left out, but for the levels of free O, OH and halogen atoms, which are from separate first-order PBE0 runs in our DFT code.", "CCSD(T)": "On restricted Hartree–Fock orbitals with a frozen core, in def2-TZVPP, plus MP2's change on going to def2-QZVPP. It isn't extrapolated to a complete basis. Transition metals' outer s and p shells, and the d shells of Ga to Br and In to I, are correlated in these valence bases with no counterpoise correction, which overbinds their saddles and complexes (by up to 26 kJ/mol, or 39%, in a few tests in MP2).", "thermal_terms": "Ideal gases at 1 bar, of rigid rotors with unscaled harmonic vibrations, each in one conformer. The entropy of modes under about 100 cm⁻¹ is damped by Grimme's formula. All the methods share these terms.", "rates": "Transition-state theory from the free reactants over each saddle, with Eckart's tunnelling. That is in series with their meeting, as hard spheres 5 Å across, and with the products' parting, by detailed balance with such a meeting (or for a single product, with its falling apart at kT/h). They're forward rates, in the limit of high pressure, with any complex in a steady state. An error of 10 kJ/mol changes one eightfold at 300 °C. The shared entropies' error can be tenfold too, and isn't in the spread."}, "known_errors": ["Against measurements on small molecules, ωB97M-V missed three of our five marks. Its reaction enthalpies are off by 7 kJ/mol on average (8%) in 27 cases with no transition metal, which passed, and by 20 (24%) in 14 with one, which missed. Its 16 rates of abstraction are off threefold on average, which passed. Its 12 other rates are off twentyfold, and their changes between like cases by 106%, which missed. The worst are its only two of transition metals: Ti(NMe2)4 with NH3 is ten million times too slow, for no known reason, and Fe(CO)4 with H2, which changes spin, 20,000 times too fast. Its 20 activation energies are off by 7 kJ/mol (42%), which missed. In that order CCSD(T), which lacks that Ti case, is off by 6%, 16%, elevenfold, eightfold and 21%. Four more cases have no calculated rate. Nearly all the rates are of silanes and germanes, and none is of Mo, W, Ru, Rh or Ir, nor of an exchange between centres, a silylation, an addition to an oxo or a transfer of O.", "In 47 random cases with a rate, most of them small, a separate search from other random starts gave one over ten times higher in 1 (2%), by 300,000 times, and over ten times lower in 2.", "DFT refines only the potential's lowest saddle for a stage, unless that fails. "], "molecules": {"Ga(CH3)3": {"spin": "singlet", "reacting_bonds": ["C–H 1.10 Å, order 0.95"], "charges_e": ["Ga +0.52", "C -0.29"], "dipole_D": 0.0, "symmetry_number": 6}, "O": {"spin": "triplet", "dipole_D": 0.0, "symmetry_number": 1}, "Ga(CH2)(CH3)2": {"spin": "doublet", "charges_e": ["Ga +0.49"], "dipole_D": 0.1, "symmetry_number": 2}, "OH": {"spin": "doublet", "reacting_bonds": ["O–H 0.98 Å, order 0.99"], "charges_e": ["O -0.17"], "dipole_D": 1.75, "symmetry_number": 1}}, "reaction_enthalpy_at_298_K_kJ_mol": {"ωB97M-V": -14.6, "PW6B95-D3(BJ)": -12.3, "PBE0-D3(BJ)": -19.4, "r²SCAN-D4": -37.2, "CCSD(T)": -11.4, "range": "25.8 kJ/mol, 136% of their mean size", "signs": "agree"}, "of_which_zero_point_kJ_mol": -11.0, "reaction_entropy_at_298_K_J_mol_K": 29.7, "ωB97M-V_reaction_free_energy_at_1_bar_kJ_mol": {"100 °C": -26.1, "200 °C": -29.8, "300 °C": -33.6, "400 °C": -37.5}, "paths": [{"whole_spin": "triplet", "tries": 264, "path": "The lowest found. A lower one may exist.", "stages": [{"saddle_between": "the reactants' complex and the products' complex, by descents in DFT", "imaginary_mode_cm-1": "1535i", "enthalpy_over_the_free_reactants_at_298_K_kJ_mol": {"ωB97M-V": -53.6, "PW6B95-D3(BJ)": -60.6, "PBE0-D3(BJ)": -68.1, "r²SCAN-D4": -103.4, "CCSD(T)": -49.5, "range": "53.9 kJ/mol, 80% of their mean size", "signs": "agree"}, "of_which_zero_point_kJ_mol": -15.5, "entropy_at_298_K_J_mol_K": -107.4, "parting": ["C–H 1.30 Å, order 0.53"], "forming": ["O–H 1.19 Å, order 0.46"], "other_bonds_between_the_two": ["Ga–O 1.87 Å, order 0.86", "C–O 2.37 Å, order 0.14"], "charge_on_the_first_reactants_atoms_e": 0.34, "spin_on_them": 1.39, "structure_Å": "Ga 0.00 0.00 0.00; C 0.73 -2.25 -0.90; H 1.82 -2.34 -0.88; H 0.14 -2.53 -1.78; H 0.11 -2.23 0.25; C -1.44 0.61 -1.18; H -2.04 -0.24 -1.55; H -2.12 1.27 -0.62; H -1.06 1.17 -2.04; C 1.67 0.92 0.45; H 2.10 1.45 -0.41; H 1.48 1.67 1.24; H 2.42 0.22 0.85; O -0.40 -1.50 1.05"}], "lowest_complexes_found": [{"what": "the products' complex", "enthalpy_over_the_free_reactants_at_298_K_kJ_mol": {"ωB97M-V": -159.7, "PW6B95-D3(BJ)": -158.4, "PBE0-D3(BJ)": -164.6, "r²SCAN-D4": -202.1, "range": "43.7 kJ/mol, 26% of their mean size", "signs": "agree"}, "entropy_at_298_K_J_mol_K": -83.2, "parting": ["C–H 3.17 Å, order 0.00"], "forming": ["O–H 0.96 Å, order 0.95"], "other_bonds_between_the_two": ["Ga–O 1.81 Å, order 1.08"], "charge_on_the_first_reactants_atoms_e": 0.42, "spin_on_them": 1.95}, {"what": "the reactants' complex", "enthalpy_over_the_free_reactants_at_298_K_kJ_mol": {"ωB97M-V": -110.5, "PW6B95-D3(BJ)": -116.5, "PBE0-D3(BJ)": -117.8, "r²SCAN-D4": -153.6, "range": "43.1 kJ/mol, 35% of their mean size", "signs": "agree"}, "entropy_at_298_K_J_mol_K": -97.7, "parting": ["C–H 1.09 Å, order 0.96"], "forming": ["O–H 3.09 Å, order 0.00"], "other_bonds_between_the_two": ["Ga–O 1.83 Å, order 1.01"], "charge_on_the_first_reactants_atoms_e": 0.31, "spin_on_them": 1.02}]}], "rates": {"°C": [100, 200, 300, 400], "log10_rate_constant_cm3_per_molecule_and_s": {"ωB97M-V": [-9.2, -9.2, -9.1, -9.1], "PW6B95-D3(BJ)": [-9.2, -9.2, -9.1, -9.1], "PBE0-D3(BJ)": [-9.2, -9.2, -9.1, -9.1], "r²SCAN-D4": [-9.2, -9.2, -9.1, -9.1], "CCSD(T)": [-9.2, -9.2, -9.1, -9.1], "range": [0.0, 0.0, 0.0, 0.0]}, "ωB97M-V_log10_chance_per_collision": [0.0, 0.0, 0.0, 0.0], "ωB97M-V_limited_at_300_°C_by": "the reactants' meeting, so this is only a ceiling, and the need to line up can make the real rate far lower", "ωB97M-V_tunnelling_factor_at_the_highest_saddle": [1.0, 1.0, 1.0, 1.0]}, "doubts": ["Some of these results are doubtful; see the notes after them."], "notes_on_the_results": {"doubts": ["Its highest saddle lies below the free reactants in electronic energy, where transition-state theory overstates the rate. No barrier was sought on the way into the complex before it.", "At 100 °C and 1 bar a complex's free energy in ωB97M-V is 103 kJ/mol under both the free reactants' and the products'. So once collisions have cooled it the pair can be held there, and the products may come far more slowly than this rate, which counts only free reactants."]}, "run_times": ["search over shapes, conformers and spins, with the learned potential OrbMol-v2, 3 runs (2 to 13 atoms): 9 to 23 s each on 4 vCPUs (Intel Xeon).", "ωB97X-D3(BJ) relaxations and vibrations, and single points in four functionals, in PySCF, 4 runs (1 to 13 atoms): 5 to 506 s each on 4 vCPUs (AMD EPYC, Intel Xeon).", "search for a reaction's path, with the learned potential OrbMol-v2, 2 runs (14 atoms): 352 to 614 s each on 16 vCPUs (AMD EPYC).", "ωB97X-D3(BJ) saddle search and vibrations, and single points in four functionals, in PySCF (14 atoms): 1,374 s on 8 vCPUs (AMD EPYC).", "ωB97X-D3(BJ) relaxation of a complex, its vibrations, and single points in four functionals, in PySCF, 2 runs (14 atoms): 581 to 683 s each on 8 vCPUs (AMD EPYC, Intel Xeon).", "CCSD(T) in a triple-zeta basis, and MP2 in that and a quadruple-zeta one, in PySCF, 2 runs (12 to 14 atoms): 1,680 to 4,985 s each on 16 vCPUs (AMD EPYC).", "CCSD(T) in a triple-zeta basis, and MP2 in that and a quadruple-zeta one, in PySCF (13 atoms): 567 s on 8 vCPUs (Intel Xeon).", "CCSD(T) in a triple-zeta basis, and MP2 in that and a quadruple-zeta one, in PySCF, 2 runs (1 to 2 atoms): 5 s each on 4 vCPUs (AMD EPYC)."]}